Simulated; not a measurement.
{"property": "nucleation of a metal on a surface: a small cluster, flat against heaped", "metal": "Sb", "atoms": 3, "substrate": "bare cubic TaN(100), distorted", "series": ["Sb clusters on bare cubic TaN(100), distorted, by the number of atoms", "Clusters of 3 atoms on bare cubic TaN(100), distorted, by the metal", "Clusters of 3 Sb atoms, by the substrate"], "slab": "The slab was cut from the bulk crystal, with 3 atomic layers. The lowest is held at the bulk's places. Its cell has 96 atoms. Real cubic TaN has vacancies. This perfect, thin slab distorts, which in r²SCAN+rVV10 lifts one top N in four and lowers the energy by about 0.17 eV for each top Ta. That pattern is this cell's, not a measured one, and another functional or an adsorbate can change it. ", "method": "Plane-wave PAW DFT, with a dipole correction, a 3×3 k-mesh and 0.15 eV of Gaussian smearing, from which the energies are extrapolated to none. PBEsol (cutoff 510 eV) chose the structures. r²SCAN+rVV10 (510 eV) and RPBE (510 eV) relaxed those again wherever they give a value, with no wider search. All are on r²SCAN+rVV10's lattice. In the DFT code each final energy had a search for lower electronic states with collinear spins, which doesn't try every magnetic order. There is no spin–orbit, zero-point or thermal term, and no vibrations were calculated. The free atom is in each method's lowest state, which needn't be the real atom's.", "search": "The learned potentials PET-MAD-S v1.6.0 and PET-OMat-S v1.0.0 (with D3) and a third one relaxed 370 random, grown and altered starts, and any that split or came within 4.3 Å of its periodic image was dropped. PBEsol at 450 eV on a 2×2 k-mesh shifted off Γ began to relax 13 of their low structures, and went on with 5, of which 3 had the full settings. A potential also chose some of the relaxations' steps, but every structure here ends on DFT's own forces (at most 0.06 eV/Å, or 0.08 in the other relaxed methods). In r²SCAN+rVV10 and RPBE the lone adatom is a lower one, at another site or spin than the one that is printed, from a separate search for its diffusion in the same cell. The clusters had no such search, so that is left out of the agreement on the binding's sign.", "definitions": "A cluster is heaped if an atom sits on top of others, or stands over 1.2 Å above one and clearly further from the slab, so an upright one counts. Any other is called flat, and can be tilted, puckered or even three-dimensional. Either may be a saddle. One under which a bond of the slab has parted counts apart, as reacted. Reactions, alloying and defects weren't searched for. But for their difference, the energies are of the lower of flat and heaped, and a positive binding is a gain.", "known_errors": "This method missed our own marks against measurements. In r²SCAN+rVV10, dimers' binding on metals had a median error of 47% (0.09 eV; always guessing the measured median gives 34%), too strong in 6 of 14, with the right sign in 10 of 11 changes over 0.1 eV. Lone atoms' binding, nearly all on metals, had a median error of 26% (0.53 eV; always guessing the measured median gives 15%), too strong in 21 of 26, with the right sign in 48 of 62 changes over 0.1 eV. Whether the flat cluster of six is the lower gave the observed wetting in 50 of 59 pairs, and wrongly said 'wets' in 9 and 'does not wet' in 0, while guessing that metals alone are wetted gets 50. No nitride, silica or passivated face was among these. A search of twice the effort from another seed, on 25 random pairs of this sort, ended over 0.1 eV lower for 8 of 129 structures and as much higher for 1 (by at most 1.2 eV, or 11% of that one's binding against free atoms). It found 6 forms that the first hadn't, and missed 3. With a denser mesh (and a metal one layer thicker) or a wider sheet, the binding per atom of 12 clusters of four against free atoms moved by at most 0.09 eV (2%). Heaped less flat moved by at most 0.11 eV (10% of its mean size), but for one case whose new search missed the lowest heap, by 2.0 eV.", "doubts": ["Some of these results are doubtful; see the notes after them."], "energies_eV": {"heaped less flat, for the whole cluster (positive if flat is lower)": {"PBEsol": 1.44, "r²SCAN+rVV10": 1.58, "RPBE": 1.31}, "binding per atom, against lone adatoms": {"PBEsol": 0.3, "r²SCAN+rVV10": 0.31, "RPBE": 0.41}, "binding of the last atom, against a lone adatom": {"PBEsol": 0.42, "r²SCAN+rVV10": 0.32, "RPBE": 0.49}, "binding per atom, against free atoms": {"PBEsol": 3.54, "r²SCAN+rVV10": 3.38, "RPBE": 2.73}}, "agreement_on_the_sign": {"heaped less flat, for the whole cluster (positive if flat is lower)": "all 3 methods agree"}, "structures_in_PBEsol": {"surface_cell_ang": [[12.41, 0.0], [0.0, 12.41]], "flat": {"shape": "planar", "raised_atoms": 0, "distances_between_neighbours_ang": [2.8, 2.9, 2.91], "each_atom's_nearest_in_the_slab_ang": ["Ta 2.89", "Ta 2.89", "Ta 3.00, Ta 3.02, N 3.05, N 3.20"], "heights_over_the_clean_slab's_highest_atom_but_H_ang": [2.53, 2.53, 2.39], "largest_move_of_a_slab_atom_but_H_ang": 0.18, "bader_charge_e": -0.63, "atoms'_Hirshfeld_moments_muB": [0.0, 0.0, 0.0], "moment_of_the_cell_muB": 0.0, "work_function_eV": 4.15, "binding_within_the_cluster_lifted_off_and_frozen_eV": 5.93, "binding_of_that_frozen_cluster_to_the_slab_eV": 4.69, "distance_to_its_periodic_image_ang": 9.6, "atoms_from_its_middle_ang": ["Sb -0.84 -1.40 0.04", "Sb -0.86 1.39 0.05", "Sb 1.69 0.01 -0.09"], "nearest_slab_atoms_ang": ["Ta -1.43 -1.62 -2.77", "Ta -1.43 1.61 -2.77", "Ta 1.76 1.42 -2.74", "Ta 1.76 -1.42 -2.75", "N 3.41 0.00 -2.61", "N 0.09 0.00 -2.87"]}, "heaped": {"shape": "planar", "raised_atoms": 1, "distances_between_neighbours_ang": [2.75, 2.75, 3.01], "each_atom's_nearest_in_the_slab_ang": ["Ta 2.98, Ta 2.98, N 3.01, N 3.04", "Ta 2.98, Ta 2.98, N 3.01, N 3.04", "N 4.94"], "heights_over_the_clean_slab's_highest_atom_but_H_ang": [2.2, 2.2, 4.5], "largest_move_of_a_slab_atom_but_H_ang": 0.22, "bader_charge_e": -0.61, "atoms'_Hirshfeld_moments_muB": [0.0, 0.0, 0.0], "moment_of_the_cell_muB": 0.0, "work_function_eV": 4.07, "binding_within_the_cluster_lifted_off_and_frozen_eV": 6.04, "binding_of_that_frozen_cluster_to_the_slab_eV": 3.14, "distance_to_its_periodic_image_ang": 9.4, "atoms_from_its_middle_ang": ["Sb 0.05 -1.51 -0.77", "Sb 0.05 1.51 -0.77", "Sb -0.09 0.00 1.53"], "nearest_slab_atoms_ang": ["Ta -1.55 1.60 -3.27", "Ta -1.55 -1.60 -3.27", "Ta 1.67 1.49 -3.26", "Ta 1.67 -1.49 -3.26", "N 0.07 -3.16 -3.28", "N 0.07 3.17 -3.28", "N 0.03 0.00 -3.40"]}}, "lone_adatom": {"binding_against_the_free_atom_eV": {"PBEsol": 3.24, "r²SCAN+rVV10": 3.07, "RPBE": 2.32}, "in_PBEsol": {"each_atom's_nearest_in_the_slab_ang": ["N 2.21"], "heights_over_the_clean_slab's_highest_atom_but_H_ang": [1.79], "largest_move_of_a_slab_atom_but_H_ang": 0.2, "bader_charge_e": -0.16, "atoms'_Hirshfeld_moments_muB": [0.0], "moment_of_the_cell_muB": 0.0, "work_function_eV": 3.57}}, "free_atom's_unpaired_electrons": {"PBEsol": 3.0, "r²SCAN+rVV10": 3.0, "RPBE": 3.0}, "clean_slab_in_PBEsol": {"work_function_eV": 3.39}, "other_runs": "Those of the lone adatom, the clean slab and the other references are in this pair's record of two atoms, and each smaller cluster's in its own.", "notes_on_the_results": {"doubts": ["The clean slab is magnetic in r²SCAN+rVV10, which may be an artefact, and the energies there include whatever of that magnetism the metal quenches."]}, "run_times": ["relaxations with a learned potential, and not DFT, 4 runs (99 atoms): 1 to 19 s each on one shared H100.", "search for a cluster's structures on the learned potential PET-MAD-S v1.6.0 (99 atoms): 650 s on 8 vCPUs (AMD EPYC).", "search for a cluster's structures on the learned potential PET-OMat-S v1.0.0 (99 atoms): 377 s on 8 vCPUs (AMD EPYC).", "PBEsol points of a first look at a cluster, in the DFT code, 5 runs (99 atoms): 135 to 178 s each on 8 vCPUs (AMD EPYC, AMD EPYC 9755, Intel Xeon).", "PBEsol points of a first look at a cluster (first steps chosen on PET-MAD-S v1.6.0, corrected to them), in the DFT code, 4 runs (99 atoms): 181 to 652 s each on 8 vCPUs (AMD EPYC, AMD EPYC 9755, Intel Xeon).", "PBEsol points of a first look at a cluster (first steps chosen on PET-OMat-S v1.0.0, corrected to them), in the DFT code, 4 runs (99 atoms): 152 to 410 s each on 8 vCPUs (AMD EPYC 9755, Intel Xeon).", "PBEsol points that relax a cluster (first steps chosen on PET-MAD-S v1.6.0, corrected to them), in the DFT code, 2 runs (99 atoms): 375 to 891 s each on 8 vCPUs (AMD EPYC, Intel Xeon).", "PBEsol points that relax a cluster (first steps chosen on PET-OMat-S v1.0.0, corrected to them), in the DFT code, 2 runs (99 atoms): 247 to 303 s each on 8 vCPUs (AMD EPYC 9755, Intel Xeon).", "PBEsol points that relax a cluster, with the search for lower states (first steps chosen on PET-OMat-S v1.0.0, corrected to them), in the DFT code, 2 runs (99 atoms): 966 to 1,242 s each on 32 vCPUs (AMD EPYC, Intel Xeon).", "PBEsol points that relax a cluster, with the search for lower states (first steps chosen on PET-MAD-S v1.6.0, corrected to them), in the DFT code (99 atoms): 1,570 s on 32 vCPUs (AMD EPYC).", "r²SCAN+rVV10 points that relax a cluster, with the search for lower states (first steps chosen on PET-MAD-S v1.6.0, corrected to them), in the DFT code (99 atoms): 4,299 s on 32 vCPUs (AMD EPYC).", "RPBE points that relax a cluster, with the search for lower states (first steps chosen on PET-MAD-S v1.6.0, corrected to them), in the DFT code (99 atoms): 3,419 s on 32 vCPUs (AMD EPYC).", "PBEsol single points of a cluster lifted off its slab, with the search for lower states, in the DFT code, 2 runs (3 atoms): 10 to 34 s each on 8 vCPUs (AMD EPYC, Intel Xeon).", "r²SCAN+rVV10 points that relax a cluster, with the search for lower states (first steps chosen on PET-OMat-S v1.0.0, corrected to them), in the DFT code (99 atoms): 3,786 s on 32 vCPUs (AMD EPYC).", "RPBE points that relax a cluster, with the search for lower states (first steps chosen on PET-OMat-S v1.0.0, corrected to them), in the DFT code (99 atoms): 4,921 s on 32 vCPUs (Intel Xeon)."]}